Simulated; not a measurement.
{"series": "Slip in rock-salt HfN", "what_changes": "the fault or slip", "about": "These values are gathered from the members' own records, and the series may have further members that aren't given here. A pair of members is compared in the methods that have both. The methods disagree on it if two put it in opposite orders, each by more than any stated margin, and it's otherwise too close to tell if one is within that margin. Signs are counted likewise. A percentage is null where the mean size is within the margin. Agreement between methods doesn't show that they're right.", "quantities": [{"quantity": "the highest energy on the straight path, in mJ/m²", "methods_and_checks": ["r²SCAN relaxed a member in the DFT code, with plane waves and PAW, and any other functional is a single point on that structure, scaled to its own volume but for HSE06 and TASK. The energy of slip hasn't been checked against measurements."], "members": [{"member": "slip by 1/2[1 -1 0] on (1 1 0)", "r2SCAN": 1368.0, "PBEsol": 1465.0, "RPBE": 1153.0, "LDA": 1570.0}, {"member": "slip by 1/2[1 -1 0] on (1 1 1)", "r2SCAN": 1931.0, "PBEsol": 2224.0, "RPBE": 1731.0, "LDA": 2408.0}, {"member": "slip by 1/2[1 1 0] on (0 0 1)", "r2SCAN": 2548.0, "PBEsol": 2573.0, "RPBE": 2154.0, "LDA": 2755.0}, {"member": "slip by 1/6[-1 -1 2] on (1 1 1)", "r2SCAN": 1440.0, "PBEsol": 1572.0, "RPBE": 1313.0, "LDA": 1668.0}], "agreement": {"margin": 5.0, "all methods": {"on_each_member's_sign": {"agree": 4, "disagree": 0}, "on_each_pair's_order": {"agree": 6, "disagree": 0}}, "PBEsol against r2SCAN": {"on_each_member's_sign": {"agree": 4, "disagree": 0}, "on_each_pair's_order": {"agree": 6, "disagree": 0}, "mean_difference": 137.0, "mean_absolute_difference_as_percent_of_the_mean_size": 7.5, "mean_absolute_difference_in_changes_between_members_as_percent_of_their_mean_size": 20.8}, "RPBE against r2SCAN": {"on_each_member's_sign": {"agree": 4, "disagree": 0}, "on_each_pair's_order": {"agree": 6, "disagree": 0}, "mean_difference": -234.0, "mean_absolute_difference_as_percent_of_the_mean_size": 12.8, "mean_absolute_difference_in_changes_between_members_as_percent_of_their_mean_size": 20.2}, "LDA against r2SCAN": {"on_each_member's_sign": {"agree": 4, "disagree": 0}, "on_each_pair's_order": {"agree": 6, "disagree": 0}, "mean_difference": 278.0, "mean_absolute_difference_as_percent_of_the_mean_size": 15.3, "mean_absolute_difference_in_changes_between_members_as_percent_of_their_mean_size": 21.0}}}, {"quantity": "the highest energy on the path that relaxes sideways, in mJ/m²", "methods_and_checks": ["r²SCAN relaxed a member in the DFT code, with plane waves and PAW, and any other functional is a single point on that structure, scaled to its own volume but for HSE06 and TASK. The energy of slip hasn't been checked against measurements."], "members": [{"member": "slip by 1/2[1 -1 0] on (1 1 1)", "r2SCAN": 1434.0, "PBEsol": 1562.0, "RPBE": 1305.0, "LDA": 1657.0}, {"member": "slip by 1/2[1 1 0] on (0 0 1)", "r2SCAN": 2549.0, "PBEsol": 2573.0, "RPBE": 2155.0, "LDA": 2755.0}], "agreement": {"margin": 5.0, "all methods": {"on_each_member's_sign": {"agree": 2, "disagree": 0}, "on_each_pair's_order": {"agree": 1, "disagree": 0}}, "PBEsol against r2SCAN": {"on_each_member's_sign": {"agree": 2, "disagree": 0}, "on_each_pair's_order": {"agree": 1, "disagree": 0}, "mean_difference": 76.0, "mean_absolute_difference_as_percent_of_the_mean_size": 3.8, "mean_absolute_difference_in_changes_between_members_as_percent_of_their_mean_size": 9.3}, "RPBE against r2SCAN": {"on_each_member's_sign": {"agree": 2, "disagree": 0}, "on_each_pair's_order": {"agree": 1, "disagree": 0}, "mean_difference": -262.0, "mean_absolute_difference_as_percent_of_the_mean_size": 13.1, "mean_absolute_difference_in_changes_between_members_as_percent_of_their_mean_size": 23.8}, "LDA against r2SCAN": {"on_each_member's_sign": {"agree": 2, "disagree": 0}, "on_each_pair's_order": {"agree": 1, "disagree": 0}, "mean_difference": 214.0, "mean_absolute_difference_as_percent_of_the_mean_size": 10.8, "mean_absolute_difference_in_changes_between_members_as_percent_of_their_mean_size": 1.5}}}]}